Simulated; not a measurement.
{"material": "R-3m NaTlO₂(10-11) on P-1 CaGe₂O₅(100)", "family": "junctions of semiconductors and insulators", "design": {"substrate": "CaGe2O5", "film": "NaTlO2", "fit": 1}, "method": "One abrupt interface between two stoichiometric slabs in vacuum, at 0 K, with the film strained to the substrate. Indices are on the axes of each space group's standard setting. Each crystal was relaxed beforehand in r²SCAN+rVV10 in VASP. The learned potential PET-MAD ranked its faces and endings, and with D3 chose the arrangement, and but for magnetic metals and some other magnets set the film's thinning and inner displacements and each slab's far face, which DFT holds as they are. r²SCAN+rVV10 in our DFT code (PAW, 480 eV, dipole correction) relaxed up to 6 Å on each side of the interface, and the same atoms of each slab alone, for up to three pairs of endings. The values are those of the pair with the highest work of separation less the cost of its two cuts, which is the potential's less what the bare slabs gain in DFT. Band edges are those of the unstrained bulk crystals in HSE06, plus any spin–orbit shift from r²SCAN in VASP, lined up by the atoms' potentials in each slab's middle, and followed to the interface along any field there.", "check_against_measurements": {"summary": "The valence offsets were compared with published measurements on 103 pairs, whatever face was measured, and the conduction offsets on 40, many of them derived from measured gaps. They were 0.91 and 0.93 eV off (root mean square). Half of the valence offsets were within 0.38 eV, but 19 missed by over 1 eV, and the worst by 3.9 eV. Sorted afterwards, those with a face that is said to be made neutral by a partly filled plane, or with a warning of a field, did no better than predicting no change, and those with a gap of over 6 eV were about 1.2 eV off. The work and the dipole are unchecked. About a fifth of the library was added after this comparison: most of its magnets, ordered alloys and semimetals, every crystal of over 24 atoms, and those with Pr, Nd or a noble gas.", "properties": {"valence offset": {"bar": "missed, with a mean error in a change of 0.92 eV, against a bar of 0.35 and 1.76 for predicting no change", "least_change_taken_as_resolved": "0.95 eV"}, "conduction offset": {"bar": "missed, with a mean error in a change of 0.70 eV, against a bar of 0.35 and 1.42 for predicting no change", "least_change_taken_as_resolved": "0.95 eV"}}}, "known_limit": "Our DFT code often warns that a k-mesh, which is shifted off Γ, lacks the crystal's symmetry. For 107 bulk crystals with that warning, the HSE06 gaps were within 0.1 eV of VASP's. Its effect on the slabs is untested.", "warnings": ["Nothing tests how far the two crystals would react in time, or whether this interface could be grown. Other faces, endings or oxygen contents can give very different values."], "caution": "Some of these results are doubtful; see the notes after them.", "substrate": {"formula": "CaGe2O5", "space_group": "P-1", "lattice_lengths_A": [5.413, 5.526, 6.858], "face": "(100)", "cells_in_the_ending": 1, "outer_planes_before_relaxing": "GeO₂, O₂ at 1.2 Å, Ge₂ at 1.5 Å, O₂ at 1.9 Å", "on_the_relaxed_bare_face": "each element's outermost atom lies at a depth of 0.0 Å for O, 0.9 Å for Ge and 3.3 Å for Ca", "hse06_gap_eV": 4.67, "r2scan_rvv10_gap_without_spin_orbit_coupling_eV": 3.48, "spin_orbit_coupling_included": true, "bare_ionisation_energy_eV": 9.84, "bare_electron_affinity_eV": 5.17}, "film": {"formula": "NaTlO2", "space_group": "R-3m", "lattice_lengths_A": [3.357, 3.357, 16.242], "face": "(10-11)", "cells_in_the_ending": 2, "outer_planes_before_relaxing": "Na, O₂ at 0.7 Å, Tl₂ at 1.4 Å, O₂ at 2.2 Å", "on_the_relaxed_bare_face": "each element's outermost atom lies at a depth of 0.0 Å for Na, 0.5 Å for O and 1.2 Å for Tl", "note": "The lattice lengths are the unstrained crystal's, and the bare levels the strained film's.", "hse06_gap_eV": 1.83, "r2scan_rvv10_gap_without_spin_orbit_coupling_eV": 1.05, "spin_orbit_coupling_included": true, "bare_ionisation_energy_eV": 5.54, "bare_electron_affinity_eV": 3.72}, "fit": "2 cells of NaTlO₂(10-11) on 1 of CaGe₂O₅(100), with [01-1-1] along [010], in 36.6 Å² and 128 atoms; the film is strained by +3.3% and −4.0% in the plane and +0.3% along its normal", "values": {"valence_offset_eV": 1.26, "conduction_offset_eV": -1.59, "work_of_separation_J_per_m2": 1.75, "shortest_distance_across_A": 1.74, "interface_dipole_eV": -3.04, "alignment": "straddling (type I), with the lower conduction edge in NaTlO₂ and the higher valence edge in NaTlO₂"}, "standard_errors": {}, "definitions": {"valence_offset_eV": "The film's valence edge less the substrate's.", "conduction_offset_eV": "The film's conduction edge less the substrate's.", "work_of_separation_J_per_m2": "The energy to part the interface into two relaxed slabs, with the film still strained.", "shortest_distance_across_A": "The shortest distance between an atom of the substrate and one of the film.", "interface_dipole_eV": "How far joining raises the film's levels against the substrate's, from where a common vacuum level puts them."}, "search": ["the learned potential PET-MAD, with D3's dispersion, relaxed 48 placings of 3 pairs of endings, and has a work of separation of 1.72 J/m² for this one", "CaGe₂O₅ ends, before relaxing and in one cell of its face, in GeO₂, O₂ at 1.2 Å, Ge₂ at 1.5 Å, O₂ at 1.9 Å", "NaTlO₂(10-11) is made neutral by a partly filled outer plane, and ends, before relaxing and in 2 cells of its face, in Na, O₂ at 0.7 Å, Tl₂ at 1.4 Å, O₂ at 2.2 Å"], "other_endings": ["in the same DFT with CaGe₂O₅ ending in CaO, CaO at 1.5 Å, GeO₂ at 1.8 Å, O₂ at 2.9 Å, which ranks 0.52 J/m² behind: valence offset −0.10 eV, conduction offset −2.95 eV, dipole +0.12 eV and work of separation 1.24 J/m², with a bare ionisation energy of 5.32 eV for CaGe₂O₅ and Tl–O nearest across (its joined cell's furthest atom, of Ca, moved 0.92 Å)", "in the same DFT with CaGe₂O₅ ending in O, CaGeO at 1.5 Å, O at 1.8 Å, O₂ at 2.7 Å, which ranks 0.59 J/m² behind: valence offset +2.32 eV, conduction offset −0.52 eV, dipole −0.85 eV and work of separation 1.00 J/m², with a bare ionisation energy of 8.71 eV for CaGe₂O₅ and O–Ca nearest across (its joined cell's furthest atom, of O, moved 0.72 Å)"], "bonding": "shortest distance across 1.74 Å (O–Ge, the film's atom first); contacts within 1.17 times their covalent radii and 0.7 Å of both atoms' shortest: O–Ge 2.7 per nm² at 1.74 Å, Na–O 10.9 per nm² at 2.28–2.61 Å", "structure": {"cell_A": [[5.526, 0.0, 0.0], [-1.765, 6.627, 0.0], [0.0, 0.0, 57.6]], "symbols": "Ca O O Ca Ge O O O O Ge Ge O O O O Ge Ca O O Ca Ge O O O O Ge Ge O O O O Ge Ca O O Ca Ge O O O O Ge Ge O O O O Ge Ca O O Ca Ge O O O O Ge Ge O O O O Ge Na O O Tl Tl O O Na Na O O Tl Tl O O Na Na O O Tl Tl O O Na Na O O Tl Tl O O Na Na O O Tl Tl O O Na Na O O Tl Tl O O Na Na O O Tl Tl O O Na Na O O Tl Tl O O Na", "substrate_atoms": 64, "positions_from_the_learned_potential_A": [[-0.02, 0.13, 7.34], [2.21, 0.67, 7.19], [-0.41, 1.97, 8.33], [1.77, 2.8, 8.53], [0.86, 6.37, 8.62], [2.29, 5.34, 8.52], [-0.55, 5.34, 8.81], [2.87, 1.0, 9.82], [3.49, 3.45, 9.88], [4.55, 1.95, 10.07], [3.62, 5.21, 10.18], [-0.05, 0.38, 10.42], [0.67, 2.81, 10.57], [2.18, 5.18, 11.44], [-0.64, 5.11, 11.64], [0.8, 4.13, 11.71], [1.72, 0.93, 11.84], [3.97, 2.08, 12.02], [1.18, 3.32, 13.22], [3.4, 4.5, 13.41], [4.32, 1.3, 13.55], [0.23, 0.31, 13.6], [2.91, 0.29, 13.81], [4.45, 2.62, 14.71], [-0.34, 5.02, 14.75], [0.59, 3.5, 15.09], [1.47, 0.18, 15.09], [1.52, 1.97, 15.43], [2.25, 4.38, 15.47], [0.04, 0.08, 16.37], [2.72, 0.06, 16.58], [2.39, 5.69, 16.63], [3.31, 2.5, 16.77], [0.0, 3.67, 16.96], [2.76, 4.89, 18.16], [-0.54, 6.06, 18.35], [0.38, 2.87, 18.49], [1.81, 1.87, 18.53], [4.49, 1.86, 18.75], [0.51, 4.18, 19.64], [1.24, 6.58, 19.68], [2.18, 5.06, 20.02], [3.06, 1.75, 20.02], [3.11, 3.54, 20.36], [3.84, 5.94, 20.41], [1.62, 1.68, 21.28], [4.3, 1.62, 21.53], [0.23, 0.67, 21.49], [-0.64, 4.06, 21.73], [1.56, 5.18, 21.86], [-1.11, 6.54, 23.03], [2.79, 1.14, 23.36], [1.9, 4.46, 23.45], [3.36, 3.49, 23.5], [0.45, 3.53, 23.78], [2.09, 5.89, 24.45], [4.52, 1.55, 24.83], [0.03, 0.09, 24.74], [4.5, 3.43, 25.12], [-1.0, 5.26, 25.41], [1.55, 1.0, 25.4], [2.97, 3.37, 26.17], [0.16, 3.28, 26.52], [1.65, 2.32, 26.56], [3.86, 6.06, 50.41], [1.03, 1.44, 49.85], [0.19, 4.93, 49.88], [1.56, 3.52, 49.2], [2.66, 0.35, 49.1], [2.63, 5.88, 48.47], [3.36, 2.56, 48.41], [-0.16, 1.31, 47.7], [-1.07, 4.59, 47.73], [0.84, 3.45, 46.98], [1.78, 0.12, 46.97], [1.72, 5.52, 46.28], [2.59, 2.22, 46.27], [4.33, 1.0, 45.54], [3.44, 4.32, 45.54], [-0.15, 3.16, 44.84], [-1.03, 6.47, 44.84], [0.89, 5.3, 44.14], [1.77, 1.98, 44.14], [3.51, 0.75, 43.4], [2.63, 4.06, 43.4], [4.36, 2.82, 42.66], [3.48, 6.14, 42.66], [-0.12, 4.97, 41.97], [0.76, 1.65, 41.97], [2.69, 0.48, 41.27], [1.81, 3.8, 41.27], [3.54, 2.56, 40.53], [2.66, 5.87, 40.53], [-1.13, 4.64, 39.79], [-0.25, 1.32, 39.79], [1.68, 0.15, 39.1], [0.79, 3.46, 39.1], [2.72, 2.29, 38.4], [1.84, 5.61, 38.4], [3.57, 4.37, 37.66], [4.46, 1.06, 37.66], [-1.1, 6.45, 36.92], [-0.22, 3.13, 36.92], [1.71, 1.96, 36.23], [0.83, 5.28, 36.23], [2.75, 4.1, 35.53], [3.63, 0.79, 35.53], [3.61, 6.18, 34.79], [4.49, 2.87, 34.79], [0.7, 1.63, 34.05], [-0.19, 4.94, 34.05], [1.74, 3.77, 33.36], [2.62, 0.46, 33.36], [2.78, 5.96, 32.66], [3.66, 2.61, 32.66], [-0.11, 1.41, 31.93], [-1.01, 4.7, 31.93], [0.71, 3.43, 31.18], [1.59, 0.18, 31.21], [1.73, 5.59, 30.49], [2.64, 2.3, 30.38], [4.67, 1.21, 29.65], [3.62, 4.42, 29.87], [-0.18, 3.28, 29.0], [-1.06, 6.49, 29.1], [0.56, 5.29, 28.55], [1.65, 1.86, 28.24], [1.0, 5.59, 26.43]], "relaxed_positions_A": [[-0.02, 0.13, 7.34], [2.21, 0.67, 7.19], [-0.41, 1.97, 8.33], [1.77, 2.8, 8.53], [0.86, 6.37, 8.62], [2.29, 5.34, 8.52], [-0.55, 5.34, 8.81], [2.87, 1.0, 9.82], [3.49, 3.45, 9.88], [4.55, 1.95, 10.07], [3.62, 5.21, 10.18], [-0.05, 0.38, 10.42], [0.67, 2.81, 10.57], [2.18, 5.18, 11.44], [-0.64, 5.11, 11.64], [0.8, 4.13, 11.71], [1.72, 0.93, 11.84], [3.97, 2.08, 12.02], [1.18, 3.32, 13.22], [3.4, 4.5, 13.41], [4.32, 1.3, 13.55], [0.23, 0.31, 13.6], [2.91, 0.29, 13.81], [4.45, 2.62, 14.71], [-0.34, 5.02, 14.75], [0.59, 3.5, 15.09], [1.47, 0.18, 15.09], [1.52, 1.97, 15.43], [2.25, 4.38, 15.47], [0.04, 0.08, 16.37], [2.72, 0.06, 16.58], [2.39, 5.69, 16.63], [3.31, 2.5, 16.77], [0.0, 3.67, 16.96], [2.76, 4.89, 18.16], [-0.54, 6.06, 18.35], [0.38, 2.87, 18.49], [1.81, 1.87, 18.53], [4.49, 1.86, 18.75], [0.51, 4.18, 19.64], [1.24, 6.58, 19.68], [2.18, 5.06, 20.02], [3.06, 1.75, 20.02], [3.11, 3.54, 20.36], [3.84, 5.94, 20.41], [1.62, 1.68, 21.28], [4.3, 1.63, 21.53], [0.23, 0.67, 21.49], [-0.64, 4.06, 21.73], [1.56, 5.17, 21.86], [-1.11, 6.55, 23.04], [2.79, 1.14, 23.37], [1.9, 4.47, 23.45], [3.36, 3.49, 23.5], [0.45, 3.54, 23.79], [2.09, 5.9, 24.44], [4.51, 1.56, 24.84], [0.03, 0.09, 24.74], [4.49, 3.43, 25.13], [-1.01, 5.26, 25.42], [1.55, 1.0, 25.39], [2.95, 3.38, 26.16], [0.15, 3.27, 26.53], [1.65, 2.32, 26.56], [3.85, 6.07, 50.41], [1.03, 1.44, 49.85], [0.18, 4.93, 49.89], [1.55, 3.53, 49.2], [2.66, 0.35, 49.1], [2.62, 5.88, 48.48], [3.35, 2.56, 48.41], [-0.17, 1.31, 47.7], [-1.07, 4.59, 47.73], [0.84, 3.45, 46.98], [1.77, 0.12, 46.97], [1.72, 5.52, 46.28], [2.59, 2.23, 46.27], [4.33, 1.0, 45.54], [3.44, 4.32, 45.54], [-0.16, 3.16, 44.84], [-1.04, 6.47, 44.84], [0.89, 5.3, 44.14], [1.77, 1.99, 44.14], [3.51, 0.75, 43.4], [2.62, 4.06, 43.4], [4.36, 2.83, 42.67], [3.47, 6.14, 42.67], [-0.12, 4.97, 41.97], [0.76, 1.66, 41.97], [2.68, 0.49, 41.27], [1.8, 3.8, 41.27], [3.54, 2.56, 40.53], [2.66, 5.88, 40.53], [-1.14, 4.64, 39.79], [-0.25, 1.33, 39.79], [1.67, 0.15, 39.1], [0.79, 3.47, 39.1], [2.72, 2.3, 38.4], [1.83, 5.61, 38.4], [3.57, 4.37, 37.66], [4.45, 1.06, 37.66], [-1.1, 6.45, 36.92], [-0.22, 3.14, 36.92], [1.7, 1.97, 36.23], [0.82, 5.28, 36.23], [2.75, 4.11, 35.53], [3.63, 0.79, 35.53], [3.6, 6.18, 34.79], [4.48, 2.87, 34.79], [0.69, 1.63, 34.05], [-0.19, 4.95, 34.05], [1.74, 3.78, 33.36], [2.62, 0.46, 33.36], [2.78, 5.96, 32.65], [3.67, 2.61, 32.65], [-0.11, 1.41, 31.93], [-1.02, 4.7, 31.93], [0.71, 3.43, 31.17], [1.58, 0.18, 31.21], [1.73, 5.59, 30.49], [2.64, 2.3, 30.38], [4.67, 1.22, 29.63], [3.62, 4.43, 29.86], [-0.18, 3.29, 29.0], [-1.06, 6.49, 29.1], [0.55, 5.3, 28.54], [1.65, 1.86, 28.24], [1.01, 5.57, 26.42]], "largest_force_eV_per_A": 0.029}, "notes_on_the_results": {"warnings": ["NaTlO₂'s bare levels, and so the dipole, are those of its partly filled plane, and may be far from a real surface's. So may the line-up, where the crystals hardly bond.", "The joined cell has rearranged, moving an atom of Na in NaTlO₂ by 2.5 Å, and another search could end elsewhere.", "The crystals have begun to react or mix, and the values include that. These atoms have lost at least half of their shortest bonds to their own crystal, and are bonded to the other: 1 Na of NaTlO₂ (from O to O)."]}, "run_times": ["structure search with the learned potential PET-MAD and D3 (128 atoms): 605 s on 16 vCPUs (AMD EPYC).", "r²SCAN+rVV10 potentials and edges of a bulk crystal in our DFT code, 2 runs (4 to 16 atoms): 7 to 12 s each on 16 vCPUs (AMD EPYC).", "HSE06 band edges of a bulk crystal in our DFT code, 2 runs (4 to 16 atoms): 7 to 16 s each on 16 vCPUs (AMD EPYC).", "r²SCAN+rVV10 relaxation of a slab in our DFT code, 7 runs (64 to 128 atoms): 96 to 1,570 s each on 16 vCPUs (AMD EPYC, Intel Xeon).", "r²SCAN+rVV10 single point of a slab in our DFT code, 7 runs (64 to 128 atoms): 24 to 256 s each on 16 vCPUs (AMD EPYC, Intel Xeon)."]}